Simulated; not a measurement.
{"formula": "HfP2S7", "space_group": "Fddd", "property": "orbital make-up of the electronic states", "method": {"name": "r²SCAN+rVV10, with Löwdin's projections of the states", "program": "our DFT code", "known_error": "In our tests on 61 crystals, our DFT code and VASP agreed within 0.05 eV on a centre and 1 point on a share nine times in ten, but another choice of orbitals often changes a share by 10 to 60% of itself, and typically moves a centre by 0.1 eV, or by 0.3 for an early metal's d and 0.7 for a metal's p."}, "notes": ["Our DFT code projects the states on free atoms' orbitals, made orthogonal by Löwdin's method, and our own script averages over energy, so counts and shares are approximate.", "A shell's centre is the mean energy of the middle 80% of its filled states, over all its element's atoms, and its marks are the means around their 10% and 90% points. Its count includes its share of the bonds, so a formally empty shell has one too.", "Energies are from the valence-band top, and states are counted down to −17 eV. A shell may have gaps between its marks, so its centre is a mean and needn't be a level. Weight in a distant band can pull a mark far out, and the centre too.", "The shares of the highest filled and the lowest empty state are means over any states that are degenerate with them. Those within 0.3 eV can differ, since a flatter band nearby can outweigh that state.", "The rest of the states lies in shells that aren't named, such as most elements' outer s, or in no orbital, as between the atoms. Most metals' empty p shells aren't projected on, so their neighbours' counts and shares take in part of that weight.", "These states are calculated without spin–orbit coupling, which would split Hf 5d.", "The remaining notes are on the crystal's structure and ground state.", "The gap in r²SCAN+rVV10 is typically 20 to 30% too narrow, by our tests."], "values": {"filled_shells": {"Hf 5d": {"electrons_per_atom": 2.6, "centre_eV": null, "lower_mark_eV": null, "upper_mark_eV": -1.0}, "P 3p": {"electrons_per_atom": 2.8, "centre_eV": null, "lower_mark_eV": null, "upper_mark_eV": -3.6}, "S 3p": {"electrons_per_atom": 4.5, "centre_eV": -2.62, "lower_mark_eV": -6.3, "upper_mark_eV": -0.6}}, "shares_within_0.3_eV_of_the_valence_band_top_percent": {"S 3p": 94, "Hf 5d": 2, "P 3p": 1, "the rest": 4}, "shares_within_0.3_eV_of_the_conduction_band_bottom_percent": {"Hf 5d": 56, "S 3p": 24, "P 3p": 4, "the rest": 16}, "shares_of_the_highest_filled_state_percent": {"S 3p": 95, "Hf 5d": 1, "P 3p": 1, "the rest": 3}, "shares_of_the_lowest_empty_state_percent": {"Hf 5d": 51, "S 3p": 26, "P 3p": 3, "the rest": 20}}, "structure": {"origin_choice": 2, "cell": {"a": 8.591, "b": 14.852, "c": 29.758}, "sites": [["Hf", "16g", 0.125, 0.125, 0.0148], ["P", "32h", 0.1289, 0.3167, 0.1821], ["S", "16f", 0.125, 0.401, 0.125], ["S", "32h", 0.0301, 0.2852, 0.4244], ["S", "32h", 0.0763, 0.0037, 0.9481], ["S", "32h", 0.0892, 0.344, 0.7321]], "relaxed_in": "r²SCAN+rVV10", "starting_structure": "a guess, made by putting other elements into another crystal's structure, and relaxing or resizing it with learned potentials"}, "ground_state": {"method": "r²SCAN+rVV10", "program": "our DFT code", "energy_above_hull_meV_per_atom": 0, "magnetic_order": "none"}, "notes_on_the_results": {"notes": ["Part of Hf 5d lies far down, among the s bands, which pull its lower mark down to −11.2 eV, and can pull its centre too, which comes out at −3.44 eV, so neither is given as a value.", "Part of P 3p lies far down, among the s bands, which pull its lower mark down to −13.4 eV, and can pull its centre too, which comes out at −7.78 eV, so neither is given as a value."]}, "run_times": {"this_property": ["Our DFT code, r²SCAN+rVV10 single point with density of states (40 atoms, 4×4×4 k-mesh, 8×8×8 k-mesh for the density of states): 3.0 min on 16 vCPUs (AMD EPYC)."]}}